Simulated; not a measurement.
{"material": "Pm-3m RuAl(110) on P4mm PbTiO₃(100)", "family": "metals on semiconductors and insulators", "design": {"substrate": "PbTiO3", "film": "RuAl", "fit": 1}, "method": "One abrupt interface between two stoichiometric slabs in vacuum, at 0 K, with the film strained to the substrate. Indices are on the axes of each space group's standard setting. Each crystal was relaxed beforehand in r²SCAN+rVV10 in VASP. The learned potential PET-MAD ranked its faces and endings, and with D3 chose the arrangement, and but for magnetic metals and some other magnets set the film's thinning and inner displacements and each slab's far face, which DFT holds as they are. r²SCAN+rVV10 in our DFT code (PAW, 480 eV, dipole correction) relaxed up to 6 Å on each side of the interface, and the same atoms of each slab alone, for up to three pairs of endings. The values are those of the pair with the highest work of separation less the cost of its two cuts, which is the potential's less what the bare slabs gain in DFT. Band edges are those of the unstrained bulk crystals in HSE06, plus any spin–orbit shift from r²SCAN in VASP, lined up by the atoms' potentials in each slab's middle, and followed to the interface along any field there.", "check_against_measurements": {"summary": "The barriers were compared with published measurements on 249 pairs, whatever face was measured and with a pair's two barriers related by its measured gap, and were 0.45 eV off for electrons and 0.53 for holes (root mean square), with the largest misses on wide gaps. Their differences between two substrates under one metal beat predicting none, though for electrons only narrowly without the gaps of over 5 eV, but those between two metals on one substrate didn't: they were 0.44 eV off against 0.38, though 70% of those measured at 0.2 eV or more had the right sign. The works were compared with those of 62 pairs, mostly from liquid drops on ceramics or glass and then raised by 28% (the median by which the solid metals' calculated surface energies exceed their liquids' measured surface tensions), and were 0.76 J/m² too high on average, most of all on nitrides, SiC and diamond, and their differences were worse than predicting none (1.04 against 0.54 J/m²). The dipole is unchecked. Where two metals' barriers were calculated to differ by 0.65 eV or more, the measured difference was typically a third of that, so a ranking of metals is the calculation's, and may not hold in real contacts. The 25 electron barriers that were calculated at 0.6 eV or less, with 1.5 eV or more for holes, were 0.5 eV too low on average. About a fifth of the library was added after this comparison: most of its magnets, ordered alloys and semimetals, every crystal of over 24 atoms, and those with Pr, Nd or a noble gas. Eleven electron barriers with those metals, seven of them Cr's, were then 0.77 eV off, or 0.43 without Cr on BN, which was 2.2 eV too low. Three more were stopped unfinished.", "properties": {"electron barrier": {"bar": "missed, with an error in a change of substrate of 0.63 eV, against a bar of 0.40 and 1.31 for predicting no change", "least_change_taken_as_resolved": "0.65 eV"}, "hole barrier": {"bar": "missed, with an error in a change of substrate of 0.80 eV, against a bar of 0.40 and 1.71 for predicting no change", "least_change_taken_as_resolved": "0.8 eV"}}, "failed": {"a barrier's change between two metals on one substrate": "an error of 0.44 eV, against a bar of 0.40 and 0.38 for predicting no change", "work of separation": "an error in a change of 1.04 J/m², against a bar of 0.45 and 0.54 for predicting no change"}}, "known_limit": "Against measurements of liquid metals on crystals with a gap, this method's works of separation did worse than predicting no change. They are those of ideal, clean faces, and can be many times the measured ones, above all on diamond, SiC and nitrides.", "warnings": ["Nothing tests how far the two crystals would react in time, or whether this interface could be grown. Other faces, endings or oxygen contents can give very different values."], "substrate": {"formula": "PbTiO3", "space_group": "P4mm", "lattice_lengths_A": [3.895, 3.895, 4.133], "face": "(100)", "cells_in_the_ending": 1, "outer_planes_before_relaxing": "TiO₂, PbO at 1.9 Å", "on_the_relaxed_bare_face": "each element's outermost atom lies at a depth of 0.0 Å for O, 0.2 Å for Ti and 1.8 Å for Pb", "hse06_gap_eV": 2.86, "r2scan_rvv10_gap_without_spin_orbit_coupling_eV": 2.0, "spin_orbit_coupling_included": true, "bare_ionisation_energy_eV": 6.12, "bare_electron_affinity_eV": 3.27}, "film": {"formula": "RuAl", "space_group": "Pm-3m", "lattice_lengths_A": [2.979, 2.979, 2.979], "face": "(110)", "cells_in_the_ending": 1, "outer_planes_before_relaxing": "RuAl, RuAl at 2.1 Å", "on_the_relaxed_bare_face": "each element's outermost atom lies at a depth of 0.0 Å for Ru and 0.0 Å for Al", "note": "The lattice lengths are the unstrained crystal's, and the bare levels the strained film's.", "bare_work_function_eV": 4.86}, "fit": "4 cells of RuAl(110) on 3 of PbTiO₃(100), with [1-10] along [001], in 48.3 Å² and 123 atoms; the film is strained by −1.9% and −1.9% in the plane and +1.5% along its normal", "values": {"electron_barrier_eV": 0.88, "hole_barrier_eV": 1.97, "work_of_separation_J_per_m2": 1.86, "shortest_distance_across_A": 1.93, "interface_dipole_eV": 0.71}, "standard_errors": {}, "definitions": {"electron_barrier_eV": "The substrate's conduction edge less the Fermi level.", "hole_barrier_eV": "The Fermi level less the substrate's valence edge.", "work_of_separation_J_per_m2": "The energy to part the interface into two relaxed slabs, with the film still strained.", "shortest_distance_across_A": "The shortest distance between an atom of the substrate and one of the film.", "interface_dipole_eV": "How far joining raises the film's levels against the substrate's, from where a common vacuum level puts them."}, "search": ["the learned potential PET-MAD, with D3's dispersion, relaxed 32 placings of 2 pairs of endings, and has a work of separation of 2.04 J/m² for this one", "PbTiO₃ ends, before relaxing and in one cell of its face, in TiO₂, PbO at 1.9 Å", "RuAl ends, before relaxing and in one cell of its face, in RuAl, RuAl at 2.1 Å"], "other_endings": ["in the same DFT with PbTiO₃ ending in PbO, TiO₂ at 1.9 Å, which ranks 0.68 J/m² behind: electron barrier 0.88 eV, hole barrier 1.97 eV, dipole +1.71 eV and work of separation 1.19 J/m², with a bare ionisation energy of 5.13 eV for PbTiO₃ and Al–O nearest across (its joined cell's furthest atom, of Al, moved 0.55 Å)"], "bonding": "shortest distance across 1.93 Å (Al–O, the film's atom first); contacts within 1.17 times their covalent radii and 0.7 Å of both atoms' shortest: Al–O 6.2 per nm² at 1.93–1.94 Å, Ru–O 6.2 per nm² at 2.14–2.23 Å, Ru–Ti 8.3 per nm² at 2.36–2.80 Å", "structure": {"cell_A": [[0.0, 4.133, 0.0], [-11.686, 0.0, 0.0], [0.0, 0.0, 44.8]], "symbols": "Pb O Ti O O Pb O Ti O O Pb O Ti O O Pb O Ti O O Pb O Ti O O Pb O Ti O O Pb O Ti O O Pb O Ti O O Pb O Ti O O Pb O Ti O O Pb O Ti O O Pb O Ti O O Pb O Ti O O Pb O Ti O O Pb O Ti O O Ru Al Ru Al Ru Al Ru Al Ru Al Ru Al Ru Al Ru Al Ru Al Ru Al Ru Al Ru Al Ru Al Ru Al Ru Al Ru Al Ru Al Ru Al Ru Al Ru Al Ru Al Ru Al Ru Al Ru Al", "substrate_atoms": 75, "positions_from_the_learned_potential_A": [[-7.78, 3.96, 7.29], [-5.85, 2.58, 7.28], [-5.84, 2.21, 9.12], [-5.85, 0.44, 9.14], [-7.79, 2.58, 9.16], [-7.78, 4.12, 11.15], [-5.85, 2.56, 11.13], [-5.84, 2.23, 13.06], [-5.84, 0.44, 13.06], [-7.79, 2.54, 13.06], [-7.79, 0.02, 15.01], [-5.84, 2.54, 15.01], [-5.84, 2.23, 16.96], [-5.84, 0.44, 16.96], [-7.79, 2.54, 16.96], [-7.79, 0.02, 18.91], [-5.84, 2.54, 18.91], [-5.84, 2.23, 20.87], [-5.85, 0.46, 20.9], [-7.78, 2.57, 20.87], [-7.77, 4.1, 22.79], [-5.85, 2.56, 22.86], [-5.83, 2.26, 24.9], [-5.57, 0.36, 24.98], [-7.86, 2.45, 24.85], [-3.89, 3.96, 7.29], [-1.95, 2.58, 7.28], [-1.94, 2.21, 9.12], [-1.95, 0.44, 9.14], [-3.9, 2.58, 9.16], [-3.89, 4.12, 11.15], [-1.95, 2.56, 11.13], [-1.95, 2.23, 13.06], [-1.95, 0.44, 13.06], [-3.9, 2.54, 13.06], [-3.9, 0.02, 15.01], [-1.95, 2.54, 15.01], [-1.95, 2.23, 16.96], [-1.95, 0.44, 16.96], [-3.9, 2.54, 16.96], [-3.9, 0.02, 18.91], [-1.95, 2.54, 18.91], [-1.97, 2.22, 20.83], [-1.95, 0.45, 20.83], [-3.91, 2.55, 20.86], [-3.94, 0.01, 22.87], [-1.96, 2.54, 22.75], [-1.89, 2.22, 24.68], [-1.83, 0.37, 24.72], [-3.81, 2.47, 24.81], [-11.68, 3.96, 7.29], [-9.74, 2.58, 7.28], [-9.73, 2.21, 9.12], [-9.74, 0.44, 9.14], [-0.0, 2.58, 9.16], [-11.68, 4.12, 11.15], [-9.74, 2.56, 11.13], [-9.74, 2.23, 13.06], [-9.74, 0.44, 13.06], [0.0, 2.54, 13.06], [0.0, 0.02, 15.01], [-9.74, 2.54, 15.01], [-9.74, 2.23, 16.96], [-9.74, 0.44, 16.96], [0.0, 2.54, 16.96], [0.0, 0.02, 18.91], [-9.74, 2.54, 18.91], [-9.74, 2.22, 20.83], [-9.72, 0.45, 20.85], [-11.68, 2.53, 20.84], [-0.03, 0.06, 22.75], [-9.7, 2.55, 22.75], [-9.8, 2.21, 24.66], [-9.91, 0.37, 24.73], [-0.0, 2.49, 24.66], [-3.04, 0.38, 37.52], [-4.5, 2.45, 37.49], [-3.04, 2.45, 35.39], [-4.5, 0.38, 35.41], [-3.04, 0.38, 33.29], [-4.5, 2.45, 33.27], [-3.01, 2.45, 31.16], [-4.46, 0.38, 31.16], [-3.02, 0.38, 28.94], [-4.43, 2.45, 29.15], [-3.17, 2.44, 26.85], [-4.61, 0.36, 26.75], [-5.96, 0.38, 37.52], [-7.42, 2.45, 37.49], [-5.97, 2.45, 35.39], [-7.43, 0.38, 35.41], [-5.97, 0.38, 33.29], [-7.43, 2.45, 33.27], [-5.96, 2.45, 31.18], [-7.44, 0.38, 31.17], [-5.93, 0.39, 29.09], [-7.48, 2.45, 29.19], [-5.98, 2.44, 27.2], [-7.4, 0.38, 27.1], [-8.88, 0.38, 37.52], [-10.35, 2.45, 37.49], [-8.89, 2.45, 35.39], [-10.35, 0.38, 35.41], [-8.89, 0.38, 33.29], [-10.35, 2.45, 33.27], [-8.92, 2.45, 31.18], [-10.38, 0.38, 31.13], [-8.94, 0.38, 29.04], [-10.36, 2.44, 28.98], [-8.71, 2.45, 26.89], [-10.26, 0.34, 26.7], [-0.12, 0.38, 37.52], [-1.58, 2.45, 37.49], [-0.12, 2.45, 35.39], [-1.58, 0.38, 35.41], [-0.12, 0.38, 33.29], [-1.58, 2.45, 33.27], [-0.13, 2.45, 31.12], [-1.57, 0.38, 31.09], [-0.12, 0.38, 28.89], [-1.57, 2.44, 28.96], [-0.09, 2.43, 26.78], [-1.62, 0.34, 26.7]], "relaxed_positions_A": [[-7.78, 3.96, 7.29], [-5.85, 2.58, 7.28], [-5.84, 2.21, 9.12], [-5.85, 0.44, 9.14], [-7.79, 2.58, 9.16], [-7.78, 4.12, 11.15], [-5.85, 2.56, 11.13], [-5.84, 2.23, 13.06], [-5.84, 0.44, 13.06], [-7.79, 2.54, 13.06], [-7.79, 0.02, 15.01], [-5.84, 2.54, 15.01], [-5.84, 2.23, 16.96], [-5.84, 0.44, 16.96], [-7.79, 2.54, 16.96], [-7.79, 0.02, 18.91], [-5.84, 2.54, 18.91], [-5.84, 2.24, 20.88], [-5.85, 0.45, 20.9], [-7.78, 2.57, 20.86], [-7.77, 4.09, 22.8], [-5.85, 2.55, 22.85], [-5.84, 2.3, 24.96], [-5.57, 0.35, 24.98], [-7.84, 2.45, 24.84], [-3.89, 3.96, 7.29], [-1.95, 2.58, 7.28], [-1.94, 2.21, 9.12], [-1.95, 0.44, 9.14], [-3.9, 2.58, 9.16], [-3.89, 4.12, 11.15], [-1.95, 2.56, 11.13], [-1.95, 2.23, 13.06], [-1.95, 0.44, 13.06], [-3.9, 2.54, 13.06], [-3.9, 0.02, 15.01], [-1.95, 2.54, 15.01], [-1.95, 2.23, 16.96], [-1.95, 0.44, 16.96], [-3.9, 2.54, 16.96], [-3.9, 0.02, 18.91], [-1.95, 2.54, 18.91], [-1.97, 2.23, 20.84], [-1.95, 0.45, 20.84], [-3.91, 2.55, 20.85], [-3.96, 0.01, 22.87], [-1.97, 2.54, 22.76], [-1.9, 2.24, 24.67], [-1.82, 0.36, 24.75], [-3.82, 2.45, 24.81], [-11.68, 3.96, 7.29], [-9.74, 2.58, 7.28], [-9.73, 2.21, 9.12], [-9.74, 0.44, 9.14], [-0.0, 2.58, 9.16], [-11.68, 4.12, 11.15], [-9.74, 2.56, 11.13], [-9.74, 2.23, 13.06], [-9.74, 0.44, 13.06], [0.0, 2.54, 13.06], [0.0, 0.02, 15.01], [-9.74, 2.54, 15.01], [-9.74, 2.23, 16.96], [-9.74, 0.44, 16.96], [0.0, 2.54, 16.96], [0.0, 0.02, 18.91], [-9.74, 2.54, 18.91], [-9.74, 2.23, 20.83], [-9.72, 0.45, 20.85], [-11.68, 2.54, 20.85], [-0.03, 0.06, 22.76], [-9.7, 2.55, 22.76], [-9.8, 2.22, 24.66], [-9.92, 0.36, 24.76], [-0.0, 2.46, 24.66], [-3.03, 0.35, 37.56], [-4.49, 2.42, 37.53], [-3.03, 2.42, 35.42], [-4.49, 0.35, 35.45], [-3.03, 0.35, 33.32], [-4.49, 2.42, 33.31], [-2.99, 2.42, 31.21], [-4.44, 0.35, 31.18], [-3.02, 0.35, 28.96], [-4.39, 2.42, 29.22], [-3.18, 2.4, 26.89], [-4.63, 0.33, 26.67], [-5.95, 0.35, 37.56], [-7.41, 2.42, 37.53], [-5.95, 2.42, 35.42], [-7.41, 0.35, 35.45], [-5.95, 0.35, 33.32], [-7.41, 2.42, 33.31], [-5.94, 2.42, 31.22], [-7.44, 0.35, 31.18], [-5.91, 0.36, 29.07], [-7.5, 2.42, 29.25], [-5.96, 2.42, 27.32], [-7.4, 0.35, 27.09], [-8.87, 0.35, 37.56], [-10.33, 2.42, 37.53], [-8.87, 2.42, 35.42], [-10.33, 0.35, 35.45], [-8.87, 0.35, 33.32], [-10.33, 2.42, 33.31], [-8.92, 2.42, 31.22], [-10.37, 0.35, 31.15], [-8.92, 0.35, 29.05], [-10.35, 2.42, 29.01], [-8.68, 2.42, 26.91], [-10.22, 0.32, 26.68], [-0.11, 0.35, 37.56], [-1.57, 2.42, 37.53], [-0.11, 2.42, 35.42], [-1.57, 0.35, 35.45], [-0.11, 0.35, 33.32], [-1.57, 2.42, 33.31], [-0.11, 2.42, 31.16], [-1.55, 0.35, 31.11], [-0.11, 0.35, 28.9], [-1.55, 2.42, 29.0], [-0.08, 2.4, 26.8], [-1.64, 0.31, 26.67]], "largest_force_eV_per_A": 0.023}, "run_times": ["structure search with the learned potential PET-MAD and D3 (123 atoms): 203 s on 16 vCPUs (Intel Xeon).", "r²SCAN+rVV10 potentials and edges of a bulk crystal in our DFT code (5 atoms): 4 s on 16 vCPUs (AMD EPYC).", "HSE06 band edges of a bulk crystal in our DFT code (5 atoms): 10 s on 16 vCPUs (AMD EPYC).", "r²SCAN+rVV10 relaxation of a slab in our DFT code, 5 runs (48 to 123 atoms): 35 to 407 s each on 16 vCPUs (AMD EPYC, Intel Xeon).", "r²SCAN+rVV10 single point of a slab in our DFT code, 5 runs (48 to 123 atoms): 33 to 311 s each on 16 vCPUs (AMD EPYC, Intel Xeon)."]}